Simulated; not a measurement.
{"formula": "Sc3IrGa5", "space_group": "P-62m", "property": "plasma frequency and Fermi velocity", "method": {"name": "r²SCAN", "program": "The DFT code and BoltzTraP2 26.3.1", "known_error": "In our tests on 28 metals, its plasma frequencies missed the measured ones by 13% in the median and were mostly too high, most of all in the magnets Fe and FeSn, at 1.7 and 2.6 times the measured."}, "notes": ["BoltzTraP2 interpolated the bands from 126 irreducible k-points. The sums over the Fermi surface are at 300 K, without spin–orbit coupling. The plasma frequency is Drude's, unscreened. All electrons are taken to have one mean free path λ, which isn't calculated. Correlations that make electrons heavier are left out."], "values": {"plasma_frequency_eV": 3.23, "rms_fermi_velocity_1e5_m_per_s": 4.86, "resistivity_times_mean_free_path_1e-16_ohm_m2": 24.0, "lowest_plasma_frequency_eV": 3.2, "highest_plasma_frequency_eV": 3.28, "resistivity_times_mean_free_path_along_best_axis_1e-16_ohm_m2": 23.7, "resistivity_times_mean_free_path_along_worst_axis_1e-16_ohm_m2": 24.1}, "structure": {"cell": {"a": 6.633, "c": 4.1}, "sites": [["Sc", "3f", 0.416, 0, 0], ["Ir", "1a", 0, 0, 0], ["Ga", "2d", "1/3", "2/3", 0.5], ["Ga", "3g", 0.7574, 0, 0.5]], "relaxed_in": "r²SCAN", "starting_structure": "a guess, made by putting other elements into another crystal's structure, and relaxing or resizing it with learned potentials"}, "ground_state": {"method": "r²SCAN", "program": "dft", "energy_above_hull_meV_per_atom": 0, "magnetic_order": "none"}, "notes_on_the_results": {"notes": ["The plasma frequency is 3.20 eV in the ab plane and 3.28 along c, with a root mean square of 3.23. On their own k-mesh, these sums have 0.29 states per eV and atom at the Fermi level.", "The resistivity times λ is 24.1 × 10⁻¹⁶ Ω m² in the ab plane and 23.7 along c, with a harmonic mean of 24.0."]}, "run_times": {"this_property": ["r²SCAN single point with band energies, 2 runs (9 atoms, 360 k-points): 18 s (bands at 48 k-points) and 27 s (bands at 126 k-points) on 4 vCPUs (AMD EPYC).", "r²SCAN single point with band energies (9 atoms, 360 k-points, bands at 320 k-points): 19 s on 16 vCPUs (AMD EPYC).", "BoltzTraP2, band interpolation and Boltzmann transport, 2 runs (9 atoms, 5 bands): 4 s (48 irreducible k-points) and 4 s (126 irreducible k-points) on 4 vCPUs (AMD EPYC).", "Together these used 8.6 vCPU-minutes."]}}